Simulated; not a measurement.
{"material": "amorphous Mg₄₉Si₄₃La₈ oxynitride with 8% N", "family": "silicate, aluminate and oxynitride glasses", "design": {"Al": 0, "Mg": 49, "Sr": 0, "La": 8, "Y": 0, "Sc": 0, "Ta": 0, "Ti": 0, "nitrogen": 8}, "nominal_atomic_percent": {"Mg": 20.3, "Si": 17.82, "La": 3.31, "O": 53.88, "N": 4.68}, "method": "One small cell of this glass, which a learned potential quenched from the melt. r²SCAN in the DFT code relaxed the atoms without spin, in a cell whose volume the potential had set, and HSE06 was run on the result. A gap lies between a cell's highest filled and lowest empty levels at Γ, so tail and defect states count. The formation energy is from the elements' crystals and O₂ and N₂ molecules, with no correction. The quench is many orders of magnitude faster than any real melt's, and the glass has no hydrogen or pores, so a deposited film may be denser or lighter. This composition may crystallise, unmix or lose nitrogen when it is really melted.", "check_against_measurements": "None of these values has been checked against measurements.", "atoms_in_the_cell": {"La": 3, "Mg": 16, "N": 3, "O": 44, "Si": 14}, "shows_crystalline_order": false, "formation_energy_ev_per_atom": -2.886, "r2scan_gap_ev": 3.907, "hse06_gap_ev": 4.872, "relaxation": {"converged": true, "steps": 19, "energy_change_ev": -0.139, "largest_force_left_ev_per_angstrom": 0.022}, "structure_from_the_learned_potential": {"cubic_cell_side_angstrom": 10.034, "positions_angstrom": {"La": [[1.425, 4.05, 3.111], [0.638, 7.002, 8.674], [0.347, 7.013, 4.844]], "Mg": [[0.768, 4.111, 6.809], [3.385, 7.785, 4.051], [4.554, 8.738, 7.272], [9.558, 0.895, 5.769], [3.149, 5.465, 6.126], [7.059, 9.54, 0.712], [4.946, 0.373, 2.43], [8.004, 5.744, 6.631], [8.834, 1.917, 1.721], [7.041, 1.405, 7.073], [3.67, 9.288, 0.193], [8.624, 4.249, 9.725], [7.757, 8.653, 6.152], [5.384, 3.573, 3.998], [5.573, 4.28, 8.117], [7.186, 6.859, 9.446]], "N": [[1.334, 1.198, 6.637], [4.511, 6.012, 0.891], [7.157, 6.665, 1.525]], "O": [[9.118, 7.358, 6.87], [3.987, 3.846, 2.599], [8.988, 9.345, 4.647], [5.332, 7.66, 8.814], [5.032, 4.909, 5.54], [9.357, 8.011, 2.364], [0.286, 3.045, 1.052], [6.858, 6.97, 5.592], [8.144, 2.262, 5.784], [2.453, 4.231, 0.529], [4.904, 3.483, 0.079], [0.295, 0.374, 2.5], [8.277, 8.484, 9.376], [1.948, 1.925, 9.228], [3.955, 1.467, 5.924], [7.332, 5.198, 8.387], [6.277, 2.438, 8.42], [9.28, 4.57, 5.653], [8.498, 0.12, 7.331], [7.425, 3.07, 0.765], [9.358, 6.02, 0.376], [9.457, 2.747, 3.633], [1.423, 5.977, 6.835], [2.809, 7.549, 9.533], [1.757, 8.852, 3.914], [5.637, 0.958, 0.604], [0.633, 9.656, 8.748], [3.244, 9.891, 8.301], [3.992, 5.427, 8.214], [7.778, 0.174, 2.401], [5.14, 6.733, 3.491], [2.266, 3.534, 5.617], [2.114, 1.511, 3.983], [2.943, 0.148, 1.834], [0.406, 4.043, 8.717], [5.981, 9.935, 6.243], [7.177, 4.191, 4.088], [4.426, 9.46, 4.145], [9.581, 5.63, 2.969], [4.234, 7.318, 5.858], [5.617, 1.611, 3.952], [8.548, 0.895, 9.92], [5.256, 8.562, 1.487], [2.299, 6.042, 4.173]], "Si": [[2.424, 1.905, 5.576], [8.442, 3.457, 4.698], [9.011, 9.847, 8.854], [5.431, 6.437, 5.113], [5.576, 6.985, 1.887], [4.015, 4.386, 1.094], [5.036, 0.587, 5.052], [8.794, 6.514, 1.852], [1.292, 3.268, 9.862], [1.841, 0.668, 8.166], [9.053, 9.471, 3.011], [6.153, 2.391, 0.023], [1.856, 0.164, 3.027], [4.128, 6.612, 9.316]]}}, "structure_relaxed_by_dft": {"cubic_cell_side_angstrom": 10.034, "positions_angstrom": {"La": [[1.409, 4.057, 3.116], [0.669, 6.982, 8.674], [0.307, 7.007, 4.826]], "Mg": [[0.77, 4.134, 6.8], [3.371, 7.778, 4.059], [4.573, 8.742, 7.288], [9.541, 0.983, 5.683], [3.174, 5.456, 6.123], [6.931, 9.251, 0.835], [4.885, 0.389, 2.431], [7.978, 5.715, 6.645], [8.837, 1.865, 1.618], [7.065, 1.382, 7.098], [3.587, 9.275, 0.205], [8.62, 4.171, 9.769], [7.787, 8.646, 6.136], [5.427, 3.587, 3.968], [5.584, 4.227, 8.199], [7.312, 6.851, 9.423]], "N": [[1.321, 1.222, 6.64], [4.602, 5.931, 0.847], [7.149, 6.956, 1.549]], "O": [[9.093, 7.325, 6.933], [3.993, 3.857, 2.618], [8.983, 9.371, 4.607], [5.393, 7.658, 8.818], [5.048, 4.901, 5.514], [9.449, 8.002, 2.379], [0.209, 3.152, 1.05], [6.877, 6.96, 5.561], [8.107, 2.352, 5.859], [2.439, 4.209, 0.556], [4.848, 3.357, 0.098], [0.311, 0.404, 2.49], [8.23, 8.636, 9.426], [1.882, 1.906, 9.26], [3.964, 1.479, 5.931], [7.334, 5.147, 8.405], [6.265, 2.38, 8.449], [9.306, 4.628, 5.626], [8.527, 0.102, 7.276], [7.351, 3.04, 0.817], [9.217, 6.062, 0.341], [9.529, 2.685, 3.775], [1.452, 6.007, 6.837], [2.865, 7.507, 9.53], [1.77, 8.868, 3.915], [5.684, 0.846, 0.606], [0.643, 9.597, 8.707], [3.23, 9.896, 8.303], [4.042, 5.416, 8.209], [7.829, 0.143, 2.295], [5.105, 6.698, 3.494], [2.275, 3.546, 5.622], [2.14, 1.527, 3.996], [2.919, 0.218, 1.823], [0.431, 4.09, 8.717], [5.975, 9.941, 6.236], [7.219, 4.179, 4.049], [4.41, 9.466, 4.148], [9.521, 5.603, 2.933], [4.244, 7.314, 5.867], [5.622, 1.615, 3.943], [8.773, 1.156, 9.728], [5.046, 8.517, 1.531], [2.265, 6.04, 4.173]], "Si": [[2.432, 1.919, 5.591], [8.462, 3.482, 4.719], [9.028, 9.926, 8.827], [5.436, 6.433, 5.117], [5.526, 6.978, 1.903], [4.018, 4.335, 1.092], [5.036, 0.594, 5.043], [8.769, 6.558, 1.856], [1.258, 3.274, 9.868], [1.813, 0.663, 8.165], [9.088, 9.472, 2.974], [6.138, 2.303, 0.044], [1.86, 0.185, 3.039], [4.198, 6.6, 9.307]]}}, "run_times": ["a learned potential's quench at 7 K/ps in LAMMPS, 4 melts to a run, 4 runs (398 to 401 atoms): 3,620 to 4,806 s each on 4 vCPUs (AMD EPYC, Intel Xeon).", "a learned potential's quench of 6 small cells in LAMMPS (82 atoms): 307 s on 4 vCPUs (AMD EPYC).", "r²SCAN relaxation, 6 runs (77 to 82 atoms): 19 to 91 s each on 16 vCPUs (AMD EPYC).", "r²SCAN single point, 6 runs (77 to 82 atoms): 5 to 11 s each on 16 vCPUs (AMD EPYC, Intel Xeon).", "HSE06 single point, 6 runs (77 to 82 atoms): 11 to 69 s each on 16 vCPUs (AMD EPYC, Intel Xeon)."]}